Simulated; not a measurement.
{"property": "local vibrational modes of a defect", "host": "hexagonal La₂O₃", "formula": "La2O3", "defect": "an interstitial H", "symbol": "H_i", "charge": "+1", "space_group_of_the_host": "P-3m1", "series": ["Local modes of an interstitial atom in hexagonal La₂O₃", "Local modes of H_i in hexagonal La₂O₃, by charge", "Local modes of H_i(+1) across hosts"], "method": "Every value is calculated by DFT, and not measured, in the plane-wave PAW program VASP 6.6.1, and is in the meta-GGA r²SCAN unless it's under another method's name. The cell has 70 sites, on the lattice of r²SCAN in our DFT code, with one mean-value k-point, a cutoff of 500 eV and the PAW files H_GW, La_GW and O_GW_new. Its charge has a uniform background, and its forces no correction for that. Each run began with a rough one in PBEsol, from neutral atoms, whose mismatch in charge can set off a BRMIX warning there. The form and spin that it starts from were the lowest at this charge in HSE06, in a search of many sites, shapes and spins in our DFT code, on an earlier build, in which this charge is stable for some Fermi levels. That leaves out states whose carrier spreads into the host's bands. Such a search misses a lower form in about 4% of cases. r²SCAN relaxed that start, and moved the light atom (H#1) by ±0.02 Å along three axes. The other force constants began as the perfect supercell's in r²SCAN, with guessed springs for new bonds. Those that a local mode needs were then calculated, by further moves along it, until at least 95% of it lay along calculated moves. That analysis is by our own code. To compare methods, the screened hybrid HSE06 and the GGAs PBEsol and RPBE were each set to relax the defect in that cell, and to move it there along the highest of those modes, up to three (only the highest of a degenerate set), allowing for a small change in their shape. All keep that one lattice. Each method's own would change its values. A stretch's anharmonic levels solve Schrödinger's equation on r²SCAN's curve along that mode alone. That leaves out its coupling to bends, rotation and the neighbours' own motion, which matters most for H between two atoms or in a strong hydrogen bond. There is no dispersion term, spin–orbit coupling, temperature or zero-point expansion of the lattice.", "lab_check": "For modes of H, r²SCAN passed a check against 43 measured lines, mostly stretches, in Si, Ge, III–V and II–VI compounds and oxides. Taking the anharmonic fundamental where one is given, it was 3.3% off on average and 12% at worst, and its changes between defects in one host were 15% off, with the right sign in all 61 that were over 3%. Ten of those stretches have only a harmonic value, which was 5% too high on average. With the same anharmonic shifts, HSE06 was about 4% off (mostly too high), PBEsol 6% (mostly too low) and RPBE 3%. Over both H and heavier atoms, 45 isotope shifts were 4.6% off. Most of the measured lines were read in abstracts, reviews and tables, and no mode in a gap of the host's bands was among them.", "known_error": "In 95 defects in oxides, nitrides and other crystals with wide gaps, a cell of about twice this size changed local modes by 0.5% on average and 2.6% at most, but for one that relaxed otherwise. A 2×2×2 k-mesh changed those of about 120 defects by 0.2% on average and 3% at most. Harder PAW files at 950 eV changed 115 defects' modes by 0.5% on average and 7% at most. Moving every atom changed three defects' by at most 0.2%. A mode near a band's edge can count as local in one cell and not in another, and one can be missed if it's weakly localised, above all in a gap, or if it lies mostly on a displaced neighbour. Under 1,000 cm⁻¹ HSE06's values, which come from its forces, are now and then rough. ", "definitions": "A local mode here lies outside the perfect crystal's phonon bands (over 1% above their top, or in a gap and 2.5% clear of them), and has at least 30% of its kinetic energy on the light atoms and their neighbours. The defect's other atoms may have modes of their own, which are given apart, and only where they were calculated and lie over 2% above the bands. The point group is that of the atoms within about 3 Å of the defect, to 0.05 Å. Modes that it makes degenerate are given as one, at their mean, since the cell's shape and its k-points can split them, and can lower the point group too. Wavenumbers are harmonic unless they're called anharmonic, and are for each element's commonest isotope. Whether a mode shows in infrared absorption or Raman scattering isn't calculated. A light atom's force constants and own wavenumbers are with every other atom held, along its three principal axes, and aren't lines of a spectrum. Its quartiles are those of the wavenumbers among which its kinetic energy along that axis is shared once all atoms move. Inside the host's bands these are rough, since they rest mostly on the perfect crystal's force constants, and are no sharp lines. A small v is a vacancy.", "notes": ["In the search r²SCAN preferred a somewhat different structure, so in r²SCAN this one may be metastable."], "structure_in_r²SCAN": {"shape": "One H lies between the sites, with 1 O at 0.97 Å.", "point_group": "Cs", "atoms_Å": {"H#1": "0.000 0.000 0.000", "O#2": "-0.493 0.281 0.789", "La#3": "1.678 1.541 -0.827", "La#4": "-0.508 -2.227 -0.817", "La#5": "1.564 -0.899 2.265", "O#6": "1.351 -0.790 -1.245", "O#7": "5.428 -0.883 -1.440"}, "largest_force_left_eV/Å": 0.008}, "electrons_in_r²SCAN": {"net_spin_μB": 0, "least_gap_within_one_spin_at_the_k_point_eV": 4.36, "energies_of_other_net_spins_above_it_unrelaxed_eV": {"2 μB": 4.37}}, "top_of_the_host's_phonon_bands_in_r²SCAN": "552 cm⁻¹, from the force constants of a perfect cell of 120 sites. Those lack the long-range field of the longest longitudinal optical waves, which may lie higher, or in a gap. Without that field a gap among the optical bands can also close, and a mode in it then isn't listed.", "local_modes": [{"r²SCAN_wavenumber_cm⁻¹": 3512, "degeneracy": 1, "lies": "536% above the host's phonon bands", "motion": "It mainly stretches O#2–H#1.", "shares_of_its_kinetic_energy": {"H#1": 0.94, "O#2": 0.06}, "moves_for_a_longest_of_1": {"H#1": "0.49 -0.28 -0.82", "O#2": "-0.03 0.02 0.05"}, "changes_of_bonds_with_those_moves": {"H#1–O#2": 1.06, "H#1–La#3": -0.45, "H#1–La#4": -0.43, "H#1–La#5": 0.29}, "direction_of_H#1's_move": "35° from the c axis", "isotopes_in_r²SCAN": [{"change": "D in place of H at H#1", "wavenumber_cm⁻¹": 2560, "shift_cm⁻¹": -951.6, "ratio_of_H's_to_D's": 1.372}, {"change": "¹⁸O in place of ¹⁶O at O#2", "wavenumber_cm⁻¹": 3500, "shift_cm⁻¹": -12.1}], "anharmonic_in_r²SCAN": {"fundamental_cm⁻¹": "not given, as the stretch pulls on the neighbours too hard for one coordinate to describe it, which makes its harmonic value rough too", "change_in_O#2–H#1_in_Å_and_energy_in_eV": ["-0.256 2.978", "-0.128 0.499", "0.000 0.000", "0.128 0.255", "0.256 0.742", "0.384 1.216", "0.512 1.572"]}, "by_method_cm⁻¹": {"r²SCAN": 3512, "HSE06": 3587, "PBEsol": 3231, "RPBE": 3375, "r²SCAN on a shifted 2×2×2 k-mesh": 3518}, "methods'_range_as_%_of_their_mean": 10.4}, {"r²SCAN_wavenumber_cm⁻¹": 1149, "degeneracy": 1, "lies": "108% above the host's phonon bands", "motion": "H#1 moves across its bond to O#2: a bend, or wag.", "shares_of_its_kinetic_energy": {"H#1": 0.99}, "moves_for_a_longest_of_1": {"H#1": "0.50 0.87 0.01"}, "changes_of_bonds_with_those_moves": {"H#1–La#3": -0.9, "H#1–La#4": 0.9}, "direction_of_H#1's_move": "90° from the c axis", "isotopes_in_r²SCAN": [{"change": "D in place of H at H#1", "wavenumber_cm⁻¹": 817, "shift_cm⁻¹": -331.6, "ratio_of_H's_to_D's": 1.406}], "by_method_cm⁻¹": {"r²SCAN": 1149, "HSE06": 1140, "PBEsol": 1172, "RPBE": 1142, "r²SCAN on a shifted 2×2×2 k-mesh": 1149}, "methods'_range_as_%_of_their_mean": 2.8}, {"r²SCAN_wavenumber_cm⁻¹": 563, "degeneracy": 1, "lies": "2% above the host's phonon bands, but so near them that the longest longitudinal optical waves, which the cell lacks, may reach it", "motion": "H#1 moves across its bond to O#2: a bend, or wag.", "shares_of_its_kinetic_energy": {"H#1": 0.49, "O#7": 0.06, "O#2": 0.06, "O#6": 0.04}, "moves_for_a_longest_of_1": {"H#1": "-0.70 0.41 -0.59", "O#2": "0.07 -0.04 0.02", "O#6": "0.02 -0.01 0.07", "O#7": "-0.09 0.02 -0.01"}, "changes_of_bonds_with_those_moves": {"H#1–La#5": 0.97}, "direction_of_H#1's_move": "54° from the c axis", "isotopes_in_r²SCAN": [{"change": "D in place of H at H#1", "no_value": "It then mixes with other modes, or no longer counts as local."}], "by_method_cm⁻¹": {"r²SCAN": 563, "HSE06": 618, "PBEsol": 638, "RPBE": 577, "r²SCAN on a shifted 2×2×2 k-mesh": 559}, "methods'_range_as_%_of_their_mean": 12.5}], "light_atoms_in_r²SCAN": [{"atom": "H#1", "neighbours_Å": {"O#2": 0.972, "La#3": 2.423, "La#4": 2.425, "La#5": 2.895}, "nearest_N_O_or_F_that_it_faces": "O#6, at 2.00 Å from it and 2.95 Å from O#2, with an angle of 164° at the H", "principal_axes": [{"axis": "-0.49 0.28 0.82", "force_constant_eV/Å²": 42.9, "own_wavenumber_cm⁻¹": 3402, "quartiles_cm⁻¹": [3510, 3510, 3510]}, {"axis": "-0.50 -0.87 -0.01", "force_constant_eV/Å²": 4.85, "own_wavenumber_cm⁻¹": 1144, "quartiles_cm⁻¹": [1150, 1150, 1150]}, {"axis": "0.71 -0.42 0.57", "force_constant_eV/Å²": 0.95, "own_wavenumber_cm⁻¹": 507, "quartiles_cm⁻¹": [490, 530, 560]}], "harmonic_zero_point_energy_saved_by_D_meV": 89}], "bonds_by_method_Å": {"H#1–O#2": {"r²SCAN": 0.972, "HSE06": 0.968, "PBEsol": 0.994, "RPBE": 0.982, "r²SCAN on a shifted 2×2×2 k-mesh": 0.972}, "H#1···O#6": {"r²SCAN": 2.0, "HSE06": 2.001, "PBEsol": 1.917, "RPBE": 1.965, "r²SCAN on a shifted 2×2×2 k-mesh": 2.0}}, "host_crystal": {"primitive_cell_Å": ["3.9352 0.0000 0.0000", "-1.9676 3.4080 0.0000", "0.0000 0.0000 6.1270"], "supercell_matrices": {"70 sites": [[2, -1, 0], [-1, -3, -1], [1, 3, -1]]}}, "run_times": ["r²SCAN relaxation, force constants and local modes, in VASP, in the small cell (71 atoms): 5,005 s on 16 vCPUs (AMD EPYC).", "HSE06 relaxation and displacements, in VASP, in the small cell (71 atoms): 2,011 s on 32 vCPUs (Intel Xeon).", "PBEsol relaxation and displacements, in VASP, in the small cell (71 atoms): 1,038 s on 16 vCPUs (Intel Xeon).", "RPBE relaxation and displacements, in VASP, in the small cell (71 atoms): 763 s on 16 vCPUs (AMD EPYC).", "r²SCAN relaxation and displacements, in VASP, in the small cell, on a 2×2×2 k-mesh (71 atoms): 3,998 s on 16 vCPUs (AMD EPYC).", "r²SCAN single point at another spin, in VASP, in the small cell (71 atoms): 579 s on 16 vCPUs (Intel Xeon)."]}